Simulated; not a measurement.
{"material": "Pmmn Cu₃Sn(100) on Cmc2₁ Mg₂PN₃(100)", "family": "metals on semiconductors and insulators", "design": {"substrate": "Mg2PN3", "film": "Cu3Sn", "fit": 1}, "method": "One abrupt interface between two stoichiometric slabs in vacuum, at 0 K, with the film strained to the substrate. Indices are on the axes of each space group's standard setting. Each crystal was relaxed beforehand in r²SCAN+rVV10 in VASP. The learned potential PET-MAD ranked its faces and endings, and with D3 chose the arrangement, and but for magnetic metals and some other magnets set the film's thinning and inner displacements and each slab's far face, which DFT holds as they are. r²SCAN+rVV10 in our DFT code (PAW, 480 eV, dipole correction) relaxed up to 6 Å on each side of the interface, and the same atoms of each slab alone, for up to three pairs of endings. The values are those of the pair with the highest work of separation less the cost of its two cuts, which is the potential's less what the bare slabs gain in DFT. Band edges are those of the unstrained bulk crystals in HSE06, plus any spin–orbit shift from r²SCAN in VASP, lined up by the atoms' potentials in each slab's middle, and followed to the interface along any field there.", "check_against_measurements": {"summary": "The barriers were compared with published measurements on 249 pairs, whatever face was measured and with a pair's two barriers related by its measured gap, and were 0.45 eV off for electrons and 0.53 for holes (root mean square), with the largest misses on wide gaps. Their differences between two substrates under one metal beat predicting none, though for electrons only narrowly without the gaps of over 5 eV, but those between two metals on one substrate didn't: they were 0.44 eV off against 0.38, though 70% of those measured at 0.2 eV or more had the right sign. The works were compared with those of 62 pairs, mostly from liquid drops on ceramics or glass and then raised by 28% (the median by which the solid metals' calculated surface energies exceed their liquids' measured surface tensions), and were 0.76 J/m² too high on average, most of all on nitrides, SiC and diamond, and their differences were worse than predicting none (1.04 against 0.54 J/m²). The dipole is unchecked. Where two metals' barriers were calculated to differ by 0.65 eV or more, the measured difference was typically a third of that, so a ranking of metals is the calculation's, and may not hold in real contacts. The 25 electron barriers that were calculated at 0.6 eV or less, with 1.5 eV or more for holes, were 0.5 eV too low on average. About a fifth of the library was added after this comparison: most of its magnets, ordered alloys and semimetals, every crystal of over 24 atoms, and those with Pr, Nd or a noble gas. Eleven electron barriers with those metals, seven of them Cr's, were then 0.77 eV off, or 0.43 without Cr on BN, which was 2.2 eV too low. Three more were stopped unfinished.", "properties": {"electron barrier": {"bar": "missed, with an error in a change of substrate of 0.63 eV, against a bar of 0.40 and 1.31 for predicting no change", "least_change_taken_as_resolved": "0.65 eV"}, "hole barrier": {"bar": "missed, with an error in a change of substrate of 0.80 eV, against a bar of 0.40 and 1.71 for predicting no change", "least_change_taken_as_resolved": "0.8 eV"}}, "failed": {"a barrier's change between two metals on one substrate": "an error of 0.44 eV, against a bar of 0.40 and 0.38 for predicting no change", "work of separation": "an error in a change of 1.04 J/m², against a bar of 0.45 and 0.54 for predicting no change"}}, "known_limit": "Against measurements of liquid metals on crystals with a gap, this method's works of separation did worse than predicting no change. They are those of ideal, clean faces, and can be many times the measured ones, above all on diamond, SiC and nitrides.", "warnings": ["Nothing tests how far the two crystals would react in time, or whether this interface could be grown. Other faces, endings or oxygen contents can give very different values."], "substrate": {"formula": "Mg2PN3", "space_group": "Cmc2_1", "lattice_lengths_A": [9.699, 5.637, 4.687], "face": "(100)", "cells_in_the_ending": 1, "outer_planes_before_relaxing": "Mg₂N₂, P₂N₂ at 1.6 Å, Mg₂N₂ at 3.1 Å", "on_the_relaxed_bare_face": "each element's outermost atom lies at a depth of 0.0 Å for Mg, 0.1 Å for N and 1.5 Å for P", "hse06_gap_eV": 5.15, "r2scan_rvv10_gap_without_spin_orbit_coupling_eV": 4.32, "spin_orbit_coupling_included": false, "bare_ionisation_energy_eV": 4.45, "bare_electron_affinity_eV": -0.7}, "film": {"formula": "Cu3Sn", "space_group": "Pmmn", "lattice_lengths_A": [4.282, 5.459, 4.757], "face": "(100)", "cells_in_the_ending": 1, "outer_planes_before_relaxing": "Cu₃Sn, Cu₃Sn at 2.1 Å", "on_the_relaxed_bare_face": "each element's outermost atom lies at a depth of 0.0 Å for Sn and 0.3 Å for Cu", "note": "The lattice lengths are the unstrained crystal's, and the bare levels the strained film's.", "bare_work_function_eV": 4.75}, "fit": "1 cell of Cu₃Sn(100) on 1 of Mg₂PN₃(100), with [001] along [001], in 26.4 Å² and 72 atoms; the film is strained by +3.2% and −1.5% in the plane and −0.5% along its normal", "values": {"electron_barrier_eV": 3.05, "hole_barrier_eV": 2.1, "work_of_separation_J_per_m2": 1.21, "shortest_distance_across_A": 2.03, "interface_dipole_eV": 2.41}, "standard_errors": {}, "definitions": {"electron_barrier_eV": "The substrate's conduction edge less the Fermi level.", "hole_barrier_eV": "The Fermi level less the substrate's valence edge.", "work_of_separation_J_per_m2": "The energy to part the interface into two relaxed slabs, with the film still strained.", "shortest_distance_across_A": "The shortest distance between an atom of the substrate and one of the film.", "interface_dipole_eV": "How far joining raises the film's levels against the substrate's, from where a common vacuum level puts them."}, "search": ["the learned potential PET-MAD, with D3's dispersion, relaxed 32 placings, and has a work of separation of 1.33 J/m² for this one", "Mg₂PN₃ ends, before relaxing and in one cell of its face, in Mg₂N₂, P₂N₂ at 1.6 Å, Mg₂N₂ at 3.1 Å", "Cu₃Sn ends, before relaxing and in one cell of its face, in Cu₃Sn, Cu₃Sn at 2.1 Å"], "other_endings": [], "bonding": "shortest distance across 2.03 Å (Cu–N, the film's atom first); contacts within 1.17 times their covalent radii and 0.7 Å of both atoms' shortest: Cu–N 3.8 per nm² at 2.03 Å, Sn–N 3.8 per nm² at 2.41 Å, Cu–Mg 7.6 per nm² at 2.69–2.76 Å", "structure": {"cell_A": [[4.687, 0.0, 0.0], [0.0, 5.637, 0.0], [0.0, 0.0, 44.8]], "symbols": "Mg Mg N N P P N N N N Mg Mg Mg Mg N N P P N N N N Mg Mg Mg Mg N N P P N N N N Mg Mg Mg Mg N N P P N N N N Mg Mg Cu Cu Cu Sn Cu Cu Cu Sn Cu Cu Cu Sn Cu Cu Cu Sn Cu Cu Cu Sn Cu Cu Cu Sn", "substrate_atoms": 48, "positions_from_the_learned_potential_A": [[2.38, 1.9, 6.96], [0.04, 3.74, 6.97], [4.47, 1.73, 7.07], [2.13, 3.91, 7.07], [2.45, 4.71, 8.44], [0.1, 0.93, 8.44], [4.11, 5.02, 8.46], [1.77, 0.61, 8.46], [2.11, 3.92, 9.82], [4.46, 1.71, 9.82], [4.68, 3.76, 10.05], [2.33, 1.88, 10.05], [2.34, 4.7, 11.73], [4.68, 0.94, 11.73], [4.45, 4.53, 11.95], [2.11, 1.11, 11.95], [2.44, 1.91, 13.31], [0.1, 3.73, 13.31], [4.11, 2.2, 13.31], [1.76, 3.44, 13.31], [2.11, 1.11, 14.68], [4.45, 4.53, 14.68], [4.68, 0.94, 14.9], [2.34, 4.7, 14.9], [2.34, 1.88, 16.58], [4.68, 3.75, 16.58], [4.45, 1.71, 16.8], [2.11, 3.93, 16.8], [2.44, 4.72, 18.16], [0.1, 0.91, 18.16], [4.11, 5.02, 18.16], [1.76, 0.62, 18.16], [2.11, 3.93, 19.52], [4.45, 1.71, 19.52], [4.68, 3.75, 19.73], [2.34, 1.88, 19.75], [2.34, 4.71, 21.42], [4.68, 0.95, 21.44], [4.45, 4.53, 21.61], [2.11, 1.11, 21.66], [2.44, 1.93, 23.01], [0.1, 3.75, 22.99], [4.11, 2.22, 23.02], [1.77, 3.46, 23.0], [2.08, 1.12, 24.37], [4.44, 4.59, 24.32], [4.67, 0.98, 24.64], [2.34, 4.72, 24.62], [1.49, 3.48, 37.46], [3.64, 1.98, 37.51], [3.64, 4.98, 37.51], [1.32, 0.66, 37.84], [4.36, 0.66, 35.44], [2.08, 1.98, 35.46], [2.08, 4.97, 35.46], [4.39, 3.48, 35.47], [1.46, 3.48, 33.38], [3.6, 2.04, 33.35], [3.6, 4.91, 33.35], [1.28, 0.66, 33.3], [4.37, 0.68, 31.13], [2.13, 1.99, 31.18], [2.12, 4.96, 31.16], [4.42, 3.47, 31.32], [1.36, 3.44, 29.27], [3.64, 2.25, 29.08], [3.78, 4.82, 29.19], [1.46, 0.73, 28.8], [3.97, 0.64, 27.25], [2.28, 2.09, 26.16], [2.32, 4.34, 27.26], [4.64, 3.51, 26.53]], "relaxed_positions_A": [[2.38, 1.9, 6.96], [0.04, 3.74, 6.97], [4.47, 1.73, 7.07], [2.13, 3.91, 7.07], [2.45, 4.71, 8.44], [0.1, 0.93, 8.44], [4.11, 5.02, 8.46], [1.77, 0.61, 8.46], [2.11, 3.92, 9.82], [4.46, 1.71, 9.82], [4.68, 3.76, 10.05], [2.33, 1.88, 10.05], [2.34, 4.7, 11.73], [4.68, 0.94, 11.73], [4.45, 4.53, 11.95], [2.11, 1.11, 11.95], [2.44, 1.91, 13.31], [0.1, 3.73, 13.31], [4.11, 2.2, 13.31], [1.76, 3.44, 13.31], [2.11, 1.11, 14.68], [4.45, 4.53, 14.68], [4.68, 0.94, 14.9], [2.34, 4.7, 14.9], [2.34, 1.88, 16.58], [4.68, 3.75, 16.58], [4.45, 1.71, 16.8], [2.11, 3.93, 16.8], [2.44, 4.72, 18.16], [0.1, 0.91, 18.16], [4.11, 5.02, 18.16], [1.76, 0.62, 18.16], [2.11, 3.93, 19.52], [4.45, 1.71, 19.52], [4.68, 3.75, 19.74], [2.33, 1.88, 19.75], [2.33, 4.71, 21.43], [4.67, 0.94, 21.44], [4.45, 4.53, 21.63], [2.11, 1.12, 21.65], [2.44, 1.92, 23.01], [0.1, 3.74, 23.0], [4.1, 2.2, 23.03], [1.76, 3.46, 23.02], [2.07, 1.11, 24.36], [4.44, 4.57, 24.34], [4.66, 0.97, 24.66], [2.33, 4.71, 24.63], [1.5, 3.49, 37.58], [3.65, 1.99, 37.63], [3.65, 4.98, 37.63], [1.32, 0.67, 37.96], [4.36, 0.67, 35.56], [2.08, 1.99, 35.59], [2.08, 4.98, 35.59], [4.39, 3.49, 35.59], [1.46, 3.48, 33.5], [3.6, 2.05, 33.47], [3.6, 4.92, 33.47], [1.28, 0.67, 33.42], [4.37, 0.66, 31.24], [2.13, 1.99, 31.28], [2.11, 4.98, 31.26], [4.43, 3.48, 31.4], [1.38, 3.46, 29.34], [3.66, 2.22, 29.18], [3.74, 4.81, 29.25], [1.45, 0.73, 28.83], [3.93, 0.64, 27.3], [2.32, 2.1, 26.12], [2.32, 4.31, 27.29], [4.65, 3.53, 26.51]], "largest_force_eV_per_A": 0.054}, "run_times": ["structure search with the learned potential PET-MAD and D3 (72 atoms): 179 s on 16 vCPUs (Intel Xeon).", "r²SCAN+rVV10 potentials and edges of a bulk crystal in our DFT code (12 atoms): 14 s on 16 vCPUs (Intel Xeon).", "HSE06 band edges of a bulk crystal in our DFT code (12 atoms): 14 s on 16 vCPUs (AMD EPYC).", "r²SCAN+rVV10 relaxation of a slab in our DFT code, 3 runs (24 to 72 atoms): 53 to 280 s each on 16 vCPUs (Intel Xeon).", "r²SCAN+rVV10 single point of a slab in our DFT code, 3 runs (24 to 72 atoms): 53 to 436 s each on 16 vCPUs (Intel Xeon)."]}